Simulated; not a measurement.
{"formula": "CaPt3Si2", "space_group": "C2/m", "property": "plasma frequency and Fermi velocity", "method": {"name": "r²SCAN", "program": "The DFT code and BoltzTraP2 26.3.1", "known_error": "In our tests on 28 metals, its plasma frequencies missed the measured ones by 13% in the median and were mostly too high, most of all in the magnets Fe and FeSn, at 1.7 and 2.6 times the measured."}, "notes": ["BoltzTraP2 interpolated the bands from 614 irreducible k-points. The sums over the Fermi surface are at 300 K, without spin–orbit coupling. The plasma frequency is Drude's, unscreened. All electrons are taken to have one mean free path λ, which isn't calculated. Correlations that make electrons heavier are left out."], "caution": "The crystal's structure or ground state is in some doubt; see the notes after the results.", "values": {"plasma_frequency_eV": 3.25, "rms_fermi_velocity_1e5_m_per_s": 4.44, "resistivity_times_mean_free_path_1e-16_ohm_m2": 22.3, "lowest_plasma_frequency_eV": 2.03, "highest_plasma_frequency_eV": 3.95, "resistivity_times_mean_free_path_along_best_axis_1e-16_ohm_m2": 15.2, "resistivity_times_mean_free_path_along_worst_axis_1e-16_ohm_m2": 49.1}, "structure": {"cell": {"a": 16.087, "b": 3.965, "c": 9.886, "beta": 106.65}, "sites": [["Ca", "2a", 0, 0, 0], ["Ca", "4i", 0.157, 0, 0.698], ["Pt", "2d", 0, 0.5, 0.5], ["Pt", "4i", 0.0373, 0, 0.3232], ["Pt", "4i", 0.2216, 0, 0.3938], ["Pt", "4i", 0.3259, 0, 0.0475], ["Pt", "4i", 0.3757, 0, 0.7999], ["Si", "4i", 0.1987, 0, 0.1308], ["Si", "4i", 0.3623, 0, 0.5507], ["Si", "4i", 0.4624, 0, 0.2226]], "relaxed_in": "r²SCAN", "starting_structure": "a guess, made by putting other elements into another crystal's structure, and relaxing or resizing it with learned potentials"}, "ground_state": {"method": "r²SCAN", "program": "dft", "energy_above_hull_meV_per_atom": 1, "magnetic_order": "none"}, "notes_on_the_results": {"notes": ["The plasma frequency is 3.95 eV along b, 3.45 at 7° from a and 2.03 at 7° from the normal to the ab plane, with a root mean square of 3.25. On their own k-mesh, these sums have 0.34 states per eV and atom at the Fermi level.", "The resistivity times λ is 15.2 × 10⁻¹⁶ Ω m² along b, 20.8 at 5° from a and 49.1 at 5° from the normal to the ab plane, with a harmonic mean of 22.3.", "The remaining notes are on the crystal's structure and ground state.", "Learned potentials relaxed some other structures of this formula and put them higher, and DFT didn't calculate them, so one may still be lower."]}, "run_times": {"this_property": ["r²SCAN single point with band energies, 5 runs (18 atoms, 144 k-points): from 20 s (bands at 82 k-points) to 41 s (bands at 221 k-points) on 16 vCPUs (AMD EPYC), summing to 2.5 min.", "BoltzTraP2, band interpolation and Boltzmann transport, 3 runs (18 atoms, 7 bands): from 4 s (221 irreducible k-points) to 5 s (82 irreducible k-points) on 4 vCPUs (Intel Xeon), summing to 13 s.", "Together these used 41 vCPU-minutes."]}}